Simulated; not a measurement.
{"property": "ideal shear strength", "host": "WS2", "host_structure": "2H", "load": "shear on (1 0 -1 0) along [-1 2 -1 0]", "series": ["Ideal strengths of 2H-WS2", "The ideal strength of 2H crystals in shear on (1 0 -1 0) along [-1 2 -1 0]"], "definition": "The crystal's (1 0 -1 0) planes, whose normal is z, are sheared evenly towards [-1 2 -1 0], which is x, with its atoms and the other five stresses relaxed. The ideal strength is the first peak of the true stress against the engineering strain, along a path that keeps the cell's periodicity and the symmetry that the load leaves. It is an upper bound for a crystal with no defects, and real ones usually fail far below it.", "method": "r²SCAN+rVV10, rev-vdW-DF2 and optB88-vdW each relaxed the crystal and followed its own path, in VASP 6.6.1 (a patched build), in a cell of 6 atoms with 1,024 k-points and Gaussian smearing of 0.1 eV. All values are from plane waves to 600 eV and the PAW datasets W_sv_GW and S_h. Stresses were corrected for the basis's Pulay stress. An optimiser of ours relaxed whatever the load's symmetry leaves free, until what was left should change the stress by about 1% or 0.02 GPa, though a point, even the peak, can be some 6% high where the crystal is about to give way. The highest point was then nudged, within that symmetry, and relaxed again more tightly. A fall of under 2% or 0.03 GPa isn't counted as a peak. The peak is the highest calculated point, so its strain can be off by half a step, and its stress can be about 2% low. HSE06 is a single point at r²SCAN+rVV10's peak, on 72 k-points. Its stress is the slope of its energy along that path, with r²SCAN+rVV10's change to the finer mesh added, so it only estimates its own peak. It has no dispersion. The runs had no spin. r²SCAN+rVV10's path was tested near its highest stress, and further back if it was unstable there. The test took the phonons by finite displacements (Phonopy), at the 4 wavevectors of a supercell of 24 atoms with 64 k-points, and long waves in every direction from the elastic constants under that stress. It misses instabilities at other wavevectors, and any that has healed by that strain. Wavevectors are in the conventional cell's reciprocal vectors. Gaps are those on the k-mesh. There is no spin–orbit coupling, zero-point motion or temperature.", "known_errors": "On the cases calculated so far, the main method missed its check against published measurements, most of them taken from abstracts or at second hand: a crystal's lowest limit in shear differed from the stress at an indenter's first pop-in by 38% (1.9 GPa) at the median of 22 crystals, and was the higher in 12, and the order was right in 83% of the pairs whose measurements differ by over 30%. In a sample of cases, a finer k-mesh with less smearing moved most peaks by under 1%, but several metals' by up to 7%. Where a curve pauses, the mesh can also decide whether that pause counts as the first peak, and so change the value severalfold. Single points in a second code, our DFT code, on the same structures gave most peak stresses within 2%, and all over 1 GPa within 6%. Where PBEsol's peak was estimated in the same way as HSE06's, as a test, it missed that functional's own by 1% at the median, but by over 10% in a few cases. ", "peak_stress_GPa": {"r2SCAN+rVV10": 13.4, "rev-vdW-DF2": 12.3, "optB88-vdW": 11.9, "HSE06": 14.0}, "agreement": "The methods span 2.1 GPa, or 16% of their mean size.", "strain_at_the_peak_percent": {"r2SCAN+rVV10": 21.0, "rev-vdW-DF2": 21.0, "optB88-vdW": 21.0}, "how_the_path_ends": {"r2SCAN+rVV10, rev-vdW-DF2 and optB88-vdW": "The stress passes through a smooth peak."}, "earlier_instability": "In r²SCAN+rVV10 the path becomes unstable at about 13.9% strain and 11.4 GPa, which is 85% of its highest stress, by a long elastic wave that runs along about (-0.7, 0, 0.7) in x, y and z and moves the atoms along (0, -1, 0). Beyond that the crystal would leave this path. It may fail there, or turn into a less symmetric form that carries more, which wasn't followed.", "peak_stress_over_modulus_under_this_load_r2SCAN+rVV10": 0.136, "unstrained_crystal": {"space_group": "P6_3/mmc (194)", "conventional_cell_to_which_the_indices_refer": {"r2SCAN+rVV10": {"a_ang": 3.17, "c_ang": 12.481, "gamma": 120.0}, "rev-vdW-DF2": {"a_ang": 3.171, "c_ang": 12.43, "gamma": 120.0}, "optB88-vdW": {"a_ang": 3.194, "c_ang": 12.537, "gamma": 120.0}}, "modulus_under_this_load_from_the_elastic_constants_r2SCAN+rVV10_GPa": 99, "the_same_from_a_parabola_through_the_path's_first_three_points_r2SCAN+rVV10_GPa": 99, "structure_r2SCAN+rVV10": {"cell_ang": [[-1.585, 0.0, 2.746], [3.17, 0.0, 0.0], [0.0, 12.481, 0.0]], "atoms_ang": ["W 1.585 3.120 0.915", "W 0.000 9.361 1.830", "S 1.585 7.799 0.915", "S 0.000 1.559 1.830", "S 0.000 4.682 1.830", "S 1.585 10.923 0.915"]}}, "path_r2SCAN+rVV10": {"columns": ["strain_percent", "stress_GPa", "energy_meV_per_atom", "volume_change_percent", "strain_along_z_percent", "the_W–S_bond_that_stretches_most_ang", "space_between_layers_ang", "gap_eV"], "rows": ["0.0 | 0.0 | 0.0 | 0.0 | 0.0 | 2.406 | 3.117 | 1.15", "1.4 | 1.38 | 1.1 | 0.0 | 0.0 | 2.412 | 3.118 | 1.14", "3.5 | 3.41 | 6.8 | 0.1 | 0.1 | 2.42 | 3.117 | 1.14", "7.0 | 6.59 | 26.6 | 0.3 | 0.5 | 2.435 | 3.115 | 1.15", "10.5 | 9.34 | 58.3 | 0.5 | 1.1 | 2.449 | 3.11 | 1.14", "14.0 | 11.5 | 99.6 | 0.8 | 2.0 | 2.463 | 3.103 | 1.01", "17.5 | 12.9 | 147.9 | 1.1 | 3.0 | 2.476 | 3.094 | 0.88", "21.0 | 13.4 | 200.1 | 1.3 | 4.1 | 2.487 | 3.078 | 0.68", "24.5 | 13.3 | 252.9 | 1.2 | 5.2 | 2.496 | 3.059 | 0.43", "28.0 | 12.5 | 303.5 | 0.6 | 6.3 | 2.503 | 3.016 | 0.16"]}, "tests_of_stability_r2SCAN+rVV10": {"columns": ["strain_percent", "lowest_phonon", "stiffness_of_the_softest_long_wave_GPa"], "rows": ["14.0 | 0.62 THz at Γ | -0.2", "17.5 | 0.56 THz at Γ | -4.1", "21.0 | 0.42 THz at Γ | -8.4"]}, "path_rev-vdW-DF2_strain_percent_and_stress_GPa": "0.0 0.0; 1.4 1.32; 3.5 3.26; 7.0 6.28; 10.5 8.85; 14.0 10.8; 17.5 12.0; 21.0 12.3; 24.5 11.9", "path_optB88-vdW_strain_percent_and_stress_GPa": "0.0 0.0; 1.4 1.24; 3.5 3.07; 7.0 5.93; 10.5 8.37; 14.0 10.3; 17.5 11.4; 21.0 11.9; 24.5 11.7; 28.0 11.2", "at_the_highest_stress_r2SCAN+rVV10": {"space_group": "P2_1/m (11)", "stresses_xx_yy_zz_yz_xz_xy_GPa_tension_positive": [0.01, 0.01, 0.03, 0.0, 13.4, 0.0], "bonds_in_the_cell_with_their_lengths_unstrained_and_here_ang": ["4 W–S: 2.41 to 2.49", "4 W–S: 2.41 to 2.45", "4 W–S: 2.41 to 2.33"], "structure": {"cell_ang": [[-0.992, 0.0, 2.859], [3.136, 0.0, 0.0], [0.0, 12.27, 0.0]], "atoms_ang": ["W 1.657 3.067 1.026", "W 0.488 9.202 1.832", "S 1.939 7.674 0.830", "S 0.206 1.539 2.029", "S 0.206 4.596 2.029", "S 1.939 10.731 0.830"]}}, "gaps_there_on_HSE06's_mesh_eV": {"HSE06": 1.31, "r2SCAN+rVV10": 0.87}, "run_times": ["r²SCAN+rVV10 relaxation of the crystal, in VASP (6 atoms): 922 s on 16 vCPUs (AMD EPYC).", "r²SCAN+rVV10 relaxations along the path, in VASP, 4 runs (6 atoms): 1,112 to 1,501 s each on 16 vCPUs (AMD EPYC).", "HSE06 single point at the peak, in VASP (6 atoms): 1,352 s on 32 vCPUs (Intel Xeon).", "r²SCAN+rVV10 single point at the peak, in VASP (6 atoms): 89 s on 16 vCPUs (AMD EPYC).", "r²SCAN+rVV10 phonons and stiffness of the unstrained crystal, in VASP (24 atoms): 1,774 s on 32 vCPUs (Intel Xeon).", "r²SCAN+rVV10 phonons and stiffness of the strained crystal, in VASP, 3 runs (24 atoms): 2,769 to 3,334 s each on 32 vCPUs (AMD EPYC, Intel Xeon).", "rev-vdW-DF2 relaxation of the crystal, in VASP (6 atoms): 367 s on 16 vCPUs (AMD EPYC).", "rev-vdW-DF2 relaxations along the path, in VASP, 2 runs (6 atoms): 843 to 1,533 s each on 16 vCPUs (Intel Xeon).", "optB88-vdW relaxation of the crystal, in VASP (6 atoms): 239 s on 16 vCPUs (AMD EPYC).", "optB88-vdW relaxations along the path, in VASP, 3 runs (6 atoms): 606 to 1,481 s each on 16 vCPUs (AMD EPYC)."]}